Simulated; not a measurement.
{"formula": "Cs2MnTiTe4", "space_group": "Fddd", "property": "band gap", "method": {"name": "HSE06, without phonons or spin–orbit coupling, but for the values that name the coupling", "program": "dft", "known_error": "In our tests on 44 magnetic insulators of 3d metals, HSE06 missed the measured gap, mostly an edge of absorption, by 0.7 eV on average, and was usually too wide."}, "notes": ["The least direct gap is taken within one spin.", "HSE06's band edges were sought on its k-mesh, at points where the ground state's bands lie at or near their edges, and where its own levels pointed to a narrower gap. So a place that symmetry doesn't fix is usually taken from those bands, and is only rough.", "That is with the moments along c, and is only an estimate, since a magnet's band edges may be other states in the two methods.", "Coordinates of k are in the reciprocal axes of the conventional cell.", "The remaining notes are on the crystal's structure and ground state.", "r²SCAN+rVV10 can choose the wrong magnetic order, or give one to a crystal that really has none."], "caution": "The crystal's structure or ground state is in some doubt; see the notes after the results.", "structure": {"origin_choice": 2, "cell": {"a": 6.457, "b": 14.853, "c": 26.817}, "sites": [["Cs", "16g", 0.125, 0.125, 0.3039], ["Mn", "8a", 0.125, 0.125, 0.125], ["Ti", "8b", 0.125, 0.125, 0.625], ["Te", "32h", 0.1147, 0.2748, 0.8192]], "relaxed_in": "r²SCAN+rVV10", "starting_structure": "a guess, made by putting other elements into another crystal's structure, and relaxing or resizing it with learned potentials"}, "values": {"band_gap_eV": 1.36, "gap_type": "between opposite spins", "valence_top_at": "near k = (0.55, 0, 0)", "conduction_bottom_at": "Γ", "least_direct_gap_eV": 1.67, "least_direct_gap_at": "Γ", "band_gap_with_spin_orbit_eV": 1.34}, "ground_state": {"method": "r²SCAN+rVV10", "program": "dft", "energy_above_hull_meV_per_atom": 12, "band_gap_eV": 0.67, "band_gap_with_spin_orbit_eV": 0.65, "magnetic_order": "ferromagnetic", "kind_of_order_is_decided_in_this_method": false}, "notes_on_the_results": {"notes": ["The valence top is in the majority spin, and the conduction bottom in the other.", "The gap with spin–orbit coupling is HSE06's, less the 0.02 eV that the coupling takes from the gap in r²SCAN+rVV10 on this structure.", "The remaining notes are on the crystal's structure and ground state.", "The magnetic order is undecided, since the lowest states are too close to rank with confidence.", "The gap depends on the order: in r²SCAN+rVV10 and on the same k-points, another state, with opposed spins and no net moment, has a gap that is 0.15 eV wider."]}, "run_times": {"this_property": ["HSE06 single point with band energies (16 atoms, 15 k-points, bands at 5 k-points, spin-polarised): 67 s on 16 vCPUs (Intel Xeon)."]}}